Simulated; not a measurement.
{"material": "ReBe2", "structure_type": "space group P6_3/mmc", "space_group": "P6_3/mmc (194)", "method": "Plane-wave PAW DFT, on a perfect, fully ordered crystal. r²SCAN, PBEsol and RPBE each relaxed it at 0 K within its space group, and searched its primitive cell for a lower electronic or magnetic state. Each keeps its own lattice. The main method is r²SCAN, whose lattice and moments any further method takes, with no such search. Spin–orbit coupling is left out unless it's named. The values are thermal means at 295 K over the interpolated bands' Fermi surface, of both spins. ρλ is the resistivity times the mean free path if every state has the same path, and at equal specularity and reflection a lower one usually means that walls and grain boundaries cost less. Its mean is that of the mean conductivity. The ballistic conductance is per area of the named plane. Sheets are counted in the double-zone scheme where the space group sticks bands together. A separate HSE06 run did search for a lower state, and the doubts give its result. These values have no lab check of their own.", "conventional_cell_by_method": {"r²SCAN": {"a_A": 4.3567, "c_A": 7.1087}, "PBEsol": {"a_A": 4.3437, "c_A": 7.085}, "RPBE": {"a_A": 4.3965, "c_A": 7.1708}}, "primitive_cell_in_r²SCAN": {"vectors_A": [[4.3567, 0.0, 0.0], [-2.1783, 3.773, 0.0], [0.0, 0.0, 7.1087]], "fractional_sites": [["Re", 0.3333, 0.6667, 0.0618], ["Re", 0.6667, 0.3333, 0.5618], ["Re", 0.6667, 0.3333, 0.9382], ["Re", 0.3333, 0.6667, 0.4382], ["Be", 0.0, 0.0, 0.0], ["Be", 0.0, 0.0, 0.5], ["Be", 0.8309, 0.6618, 0.25], ["Be", 0.3382, 0.1691, 0.25], ["Be", 0.8309, 0.1691, 0.25], ["Be", 0.1691, 0.3382, 0.75], ["Be", 0.6618, 0.8309, 0.75], ["Be", 0.1691, 0.8309, 0.75]]}, "by_method": {"r²SCAN": {"rho_lambda_1e-16_ohm_m2": {"along a": 11.1, "along c": 7.46, "mean": 9.55}, "ballistic_conductance_1e15_S_m2": {"(0001)": 0.88, "(10-10)": 0.705, "(11-20)": 0.705, "(10-11)": 0.765, "mean over all planes": 0.785}, "area_of_both_spins_per_A2": 32.0, "mean_speed_1e5_m_s": 6.49, "states_per_eV_and_atom": 0.327}, "PBEsol": {"rho_lambda_1e-16_ohm_m2": {"along a": 11.0, "along c": 7.44, "mean": 9.51}, "ballistic_conductance_1e15_S_m2": {"(0001)": 0.884, "(10-10)": 0.71, "(11-20)": 0.71, "(10-11)": 0.768, "mean over all planes": 0.789}, "area_of_both_spins_per_A2": 32.2, "mean_speed_1e5_m_s": 6.23, "states_per_eV_and_atom": 0.338}, "RPBE": {"rho_lambda_1e-16_ohm_m2": {"along a": 11.2, "along c": 7.65, "mean": 9.7}, "ballistic_conductance_1e15_S_m2": {"(0001)": 0.862, "(10-10)": 0.698, "(11-20)": 0.698, "(10-11)": 0.754, "mean over all planes": 0.773}, "area_of_both_spins_per_A2": 31.5, "mean_speed_1e5_m_s": 5.96, "states_per_eV_and_atom": 0.362}, "r²SCAN with spin–orbit coupling": {"rho_lambda_1e-16_ohm_m2": {"along a": 11.4, "along c": 8.21, "mean": 10.1}, "ballistic_conductance_1e15_S_m2": {"(0001)": 0.808, "(10-10)": 0.684, "(11-20)": 0.683, "(10-11)": 0.727, "mean over all planes": 0.744}, "area_of_both_spins_per_A2": 30.3, "mean_speed_1e5_m_s": 6.08, "states_per_eV_and_atom": 0.33}, "LAK": {"rho_lambda_1e-16_ohm_m2": {"along a": 11.0, "along c": 7.47, "mean": 9.49}, "ballistic_conductance_1e15_S_m2": {"(0001)": 0.88, "(10-10)": 0.711, "(11-20)": 0.711, "(10-11)": 0.772, "mean over all planes": 0.79}, "area_of_both_spins_per_A2": 32.2, "mean_speed_1e5_m_s": 6.7, "states_per_eV_and_atom": 0.318}, "TASK": {"rho_lambda_1e-16_ohm_m2": {"along a": 11.0, "along c": 7.49, "mean": 9.53}, "ballistic_conductance_1e15_S_m2": {"(0001)": 0.877, "(10-10)": 0.709, "(11-20)": 0.709, "(10-11)": 0.767, "mean over all planes": 0.787}, "area_of_both_spins_per_A2": 32.1, "mean_speed_1e5_m_s": 6.79, "states_per_eV_and_atom": 0.316}, "HSE06": {"rho_lambda_1e-16_ohm_m2": {"along a": 10.9, "along c": 7.51, "mean": 9.48}, "ballistic_conductance_1e15_S_m2": {"(0001)": 0.876, "(10-10)": 0.715, "(11-20)": 0.716, "(10-11)": 0.773, "mean over all planes": 0.791}, "area_of_both_spins_per_A2": 32.3, "mean_speed_1e5_m_s": 7.32, "states_per_eV_and_atom": 0.295}}, "mean_rho_lambda": {"range_across_methods_as_percent_of_their_mean": 6.3, "over_copper's_in_the_same_functional": {"r²SCAN": 1.45, "PBEsol": 1.46, "RPBE": 1.4, "r²SCAN with spin–orbit coupling": 1.53, "LAK": 1.44, "TASK": 1.45, "HSE06": 1.44}}, "sheets_in_r²SCAN_at_0_K_with_at_least_1_percent_of_the_area": [{"copies": 1, "form": "open", "percent_of_the_area": 55.0, "mean_speed_1e5_m_s": 5.71}, {"copies": 1, "form": "open", "percent_of_the_area": 41.0, "mean_speed_1e5_m_s": 7.39}, {"copies": 4, "form": "closed, around electrons", "percent_of_the_area": 4.8, "mean_speed_1e5_m_s": 7.48}], "percent_of_the_projected_states_within_0.1_eV_of_the_Fermi_level_in_r²SCAN": {"Re s": 2, "Re p": 2, "Re d": 75, "Be s": 6, "Be p": 14}, "notes_on_the_results": {"doubts": ["In HSE06 the program warned of a possible lower state, with a gap or unpaired spins, though true metals can get that warning too. A search of the primitive cell found none."]}, "run_times": ["r²SCAN relaxation of the crystal, with a search for lower electronic states, in the DFT code (12 atoms): 59 s on 32 vCPUs (Intel Xeon).", "PBEsol relaxation of the crystal, with a search for lower electronic states, in the DFT code (12 atoms): 41 s on 32 vCPUs (Intel Xeon).", "RPBE relaxation of the crystal, with a search for lower electronic states, in the DFT code (12 atoms): 76 s on 32 vCPUs (Intel Xeon).", "r²SCAN Fermi surface, in the DFT code (12 atoms): 12 s on 16 vCPUs (AMD EPYC).", "PBEsol Fermi surface, in the DFT code (12 atoms): 7 s on 16 vCPUs (AMD EPYC 9R45).", "RPBE Fermi surface, in the DFT code (12 atoms): 11 s on 16 vCPUs (Intel Xeon 6975P-C).", "r²SCAN with spin–orbit coupling Fermi surface, in the DFT code (12 atoms): 90 s on 16 vCPUs (Intel Xeon).", "LAK Fermi surface, in the DFT code (12 atoms): 14 s on 16 vCPUs (Intel Xeon 6975P-C).", "TASK Fermi surface, in the DFT code (12 atoms): 22 s on 16 vCPUs (Intel Xeon).", "HSE06 Fermi surface, in the DFT code (12 atoms): 45 s on 16 vCPUs (Intel Xeon 6975P-C).", "HSE06 Fermi surface after a search for lower electronic states, in the DFT code (12 atoms): 138 s on 16 vCPUs (AMD EPYC 9R45)."]}